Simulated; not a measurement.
{"material": "Fm-3m VN(100) on R-3m RbNdSe₂(0001)", "family": "metals on semiconductors and insulators", "design": {"substrate": "RbNdSe2", "film": "VN", "fit": 1}, "method": "One abrupt interface between two stoichiometric slabs in vacuum, at 0 K, with the film strained to the substrate. Indices are on the axes of each space group's standard setting. Each crystal was relaxed beforehand in r²SCAN+rVV10 in VASP. The learned potential PET-MAD ranked its faces and endings, and with D3 chose the arrangement, and but for magnetic metals and some other magnets set the film's thinning and inner displacements and each slab's far face, which DFT holds as they are. r²SCAN+rVV10 in our DFT code (PAW, 480 eV, dipole correction) relaxed up to 6 Å on each side of the interface, and the same atoms of each slab alone, for up to three pairs of endings. The values are those of the pair with the highest work of separation less the cost of its two cuts, which is the potential's less what the bare slabs gain in DFT. Band edges are those of the unstrained bulk crystals in HSE06, plus any spin–orbit shift from r²SCAN in VASP, lined up by the atoms' potentials in each slab's middle, and followed to the interface along any field there.", "check_against_measurements": {"summary": "The barriers were compared with published measurements on 249 pairs, whatever face was measured and with a pair's two barriers related by its measured gap, and were 0.45 eV off for electrons and 0.53 for holes (root mean square), with the largest misses on wide gaps. Their differences between two substrates under one metal beat predicting none, though for electrons only narrowly without the gaps of over 5 eV, but those between two metals on one substrate didn't: they were 0.44 eV off against 0.38, though 70% of those measured at 0.2 eV or more had the right sign. The works were compared with those of 62 pairs, mostly from liquid drops on ceramics or glass and then raised by 28% (the median by which the solid metals' calculated surface energies exceed their liquids' measured surface tensions), and were 0.76 J/m² too high on average, most of all on nitrides, SiC and diamond, and their differences were worse than predicting none (1.04 against 0.54 J/m²). The dipole is unchecked. Where two metals' barriers were calculated to differ by 0.65 eV or more, the measured difference was typically a third of that, so a ranking of metals is the calculation's, and may not hold in real contacts. The 25 electron barriers that were calculated at 0.6 eV or less, with 1.5 eV or more for holes, were 0.5 eV too low on average. About a fifth of the library was added after this comparison: most of its magnets, ordered alloys and semimetals, every crystal of over 24 atoms, and those with Pr, Nd or a noble gas. Eleven electron barriers with those metals, seven of them Cr's, were then 0.77 eV off, or 0.43 without Cr on BN, which was 2.2 eV too low. Three more were stopped unfinished.", "properties": {"electron barrier": {"bar": "missed, with an error in a change of substrate of 0.63 eV, against a bar of 0.40 and 1.31 for predicting no change", "least_change_taken_as_resolved": "0.65 eV"}, "hole barrier": {"bar": "missed, with an error in a change of substrate of 0.80 eV, against a bar of 0.40 and 1.71 for predicting no change", "least_change_taken_as_resolved": "0.8 eV"}}, "failed": {"a barrier's change between two metals on one substrate": "an error of 0.44 eV, against a bar of 0.40 and 0.38 for predicting no change", "work of separation": "an error in a change of 1.04 J/m², against a bar of 0.45 and 0.54 for predicting no change"}}, "known_limit": "Against measurements of liquid metals on crystals with a gap, this method's works of separation did worse than predicting no change. They are those of ideal, clean faces, and can be many times the measured ones, above all on diamond, SiC and nitrides.", "warnings": ["VN is taken to have no magnetic order, and so has no spin here, whether or not r²SCAN would give it a moment.", "The 4f electrons of Nd are held in the core, as for a trivalent atom, by pslibrary's PAW files with an added f projector that was set by agreement with VASP.", "In real RbNdSe₂, 4f levels can lie inside this gap, which may then be narrower, and neither code has them.", "Nothing tests how far the two crystals would react in time, or whether this interface could be grown. Other faces, endings or oxygen contents can give very different values."], "caution": "Some of these results are doubtful; see the notes after them.", "substrate": {"formula": "RbNdSe2", "space_group": "R-3m", "lattice_lengths_A": [4.344, 4.344, 23.773], "face": "(0001)", "cells_in_the_ending": 2, "outer_planes_before_relaxing": "Rb, Se₂ at 2.4 Å", "on_the_relaxed_bare_face": "each element's outermost atom lies at a depth of 0.0 Å for Rb, 2.0 Å for Se and 3.6 Å for Nd", "hse06_gap_eV": 2.51, "r2scan_rvv10_gap_without_spin_orbit_coupling_eV": 2.18, "spin_orbit_coupling_included": true, "bare_ionisation_energy_eV": 2.2, "bare_electron_affinity_eV": -0.31}, "film": {"formula": "VN", "space_group": "Fm-3m", "lattice_lengths_A": [4.099, 4.099, 4.099], "face": "(100)", "cells_in_the_ending": 1, "outer_planes_before_relaxing": "VN, VN at 2.0 Å", "on_the_relaxed_bare_face": "each element's outermost atom lies at a depth of 0.0 Å for N and 0.3 Å for V", "note": "The lattice lengths are the unstrained crystal's, and the bare levels the strained film's.", "bare_work_function_eV": 3.74}, "fit": "12 cells of VN(100) on 6 of RbNdSe₂(0001), with [011] along [1-210], in 98.0 Å² and 216 atoms; the film is strained by +2.0% and −4.7% in the plane and +1.1% along its normal", "values": {"electron_barrier_eV": 2.43, "hole_barrier_eV": 0.08, "work_of_separation_J_per_m2": 0.26, "shortest_distance_across_A": 3.14, "interface_dipole_eV": 1.62}, "standard_errors": {"electron_barrier_eV": 0.2, "hole_barrier_eV": 0.2, "interface_dipole_eV": 0.2}, "definitions": {"electron_barrier_eV": "The substrate's conduction edge less the Fermi level.", "hole_barrier_eV": "The Fermi level less the substrate's valence edge.", "work_of_separation_J_per_m2": "The energy to part the interface into two relaxed slabs, with the film still strained.", "shortest_distance_across_A": "The shortest distance between an atom of the substrate and one of the film.", "interface_dipole_eV": "How far joining raises the film's levels against the substrate's, from where a common vacuum level puts them.", "standard_errors": "Rough allowances for tied endings, a field in a slab, charge in r²SCAN's bands or a semimetal's gap on the k-mesh. They aren't statistical, and leave out the method's own error."}, "search": ["the learned potential PET-MAD, with D3's dispersion, relaxed 32 placings, and has a work of separation of 0.39 J/m² for this one", "RbNdSe₂(0001) is made neutral by a partly filled outer plane, and ends, before relaxing and in 2 cells of its face, in Rb, Se₂ at 2.4 Å", "VN ends, before relaxing and in one cell of its face, in VN, VN at 2.0 Å", "the potential has no spin, and was given La in place of Nd"], "other_endings": [], "bonding": "shortest distance across 3.14 Å (N–Rb, the film's atom first); contacts within 1.17 times their covalent radii and 0.7 Å of both atoms' shortest: N–Rb 5.1 per nm² at 3.14–3.39 Å, V–Rb 5.1 per nm² at 3.47–3.78 Å", "structure": {"cell_A": [[-8.688, 0.0, 0.0], [-2.172, -11.286, 0.0], [0.0, 0.0, 50.4]], "symbols": "Rb Se Se Nd Nd Se Se Rb Rb Se Se Nd Nd Se Se Rb Rb Se Se Nd Nd Se Se Rb Rb Se Se Nd Nd Se Se Rb Rb Se Se Nd Nd Se Se Rb Rb Se Se Nd Nd Se Se Rb Rb Se Se Nd Nd Se Se Rb Rb Se Se Nd Nd Se Se Rb Rb Se Se Nd Nd Se Se Rb V N V N V N V N V N V N V N V N V N V N V N V N V N V N V N V N V N V N V N V N V N V N V N V N V N V N V N V N V N V N V N V N V N V N V N V N V N V N V N V N V N V N V N V N V N V N V N V N V N V N V N V N V N V N V N V N V N V N V N V N V N V N V N V N V N V N V N V N V N V N V N V N", "substrate_atoms": 72, "positions_from_the_learned_potential_A": [[-8.72, -7.54, 6.79], [-2.18, -8.78, 8.86], [-8.69, -5.02, 8.83], [-6.5, -6.26, 10.48], [-2.19, -6.28, 10.5], [-8.69, -7.52, 12.15], [-4.34, -7.52, 12.15], [-8.69, -5.02, 14.5], [-2.17, -8.78, 14.5], [-2.17, -6.27, 16.85], [-6.52, -6.27, 16.85], [-4.34, -7.52, 18.46], [-8.69, -7.52, 18.46], [-8.69, -5.02, 20.07], [-2.17, -8.78, 20.07], [-6.52, -6.27, 22.42], [-2.17, -6.27, 22.42], [-8.71, -7.53, 24.69], [-4.32, -7.51, 24.7], [-2.19, -8.78, 26.42], [-8.68, -5.01, 26.34], [-6.53, -6.27, 27.93], [-2.16, -6.25, 28.01], [-8.64, -7.5, 30.11], [-4.37, -0.02, 6.79], [-6.52, -1.26, 8.86], [-6.52, -8.78, 8.83], [-4.33, -10.02, 10.48], [-8.71, -10.04, 10.5], [-4.34, -0.0, 12.15], [-8.69, -0.0, 12.15], [-6.52, -8.78, 14.5], [-6.52, -1.25, 14.5], [-8.69, -10.03, 16.85], [-4.34, -10.03, 16.85], [-8.69, -0.0, 18.46], [-4.34, -0.0, 18.46], [-6.52, -8.78, 20.07], [-6.52, -1.25, 20.07], [-4.34, -10.03, 22.42], [-8.69, -10.03, 22.42], [-4.37, -0.01, 24.68], [-10.84, -11.27, 24.7], [-6.53, -1.26, 26.41], [-6.5, -8.77, 26.34], [-4.36, -10.04, 27.93], [-8.67, -10.02, 28.0], [-6.46, -11.26, 30.11], [-2.2, -3.78, 6.79], [-4.35, -5.02, 8.86], [-2.18, -1.25, 8.83], [-8.67, -2.5, 10.48], [-4.36, -2.52, 10.5], [-2.17, -3.76, 12.15], [-6.52, -3.76, 12.15], [-2.17, -1.25, 14.5], [-4.34, -5.02, 14.5], [-4.34, -2.51, 16.85], [-8.69, -2.51, 16.85], [-6.52, -3.76, 18.46], [-2.17, -3.76, 18.46], [-2.17, -1.25, 20.07], [-4.34, -5.02, 20.07], [-8.69, -2.51, 22.42], [-4.34, -2.51, 22.42], [-2.2, -3.77, 24.68], [-6.5, -3.75, 24.7], [-4.36, -5.02, 26.42], [-2.16, -1.24, 26.33], [-8.7, -2.51, 27.92], [-4.33, -2.49, 27.99], [-2.1, -3.7, 30.08], [-3.85, -10.09, 43.35], [-2.49, -8.68, 43.61], [-0.13, -0.23, 41.54], [-3.84, -10.1, 41.41], [-3.85, -10.09, 39.37], [-0.14, -0.22, 39.37], [-0.37, -0.01, 37.46], [-4.03, -9.95, 37.28], [-3.96, -10.04, 35.14], [-0.3, -0.09, 35.31], [-0.34, -0.06, 33.35], [-4.04, -9.94, 33.1], [-4.03, -7.27, 43.35], [-2.67, -5.86, 43.61], [-2.49, -8.69, 41.54], [-4.02, -7.28, 41.41], [-4.03, -7.27, 39.37], [-2.49, -8.68, 39.37], [-2.65, -8.55, 37.43], [-4.19, -7.13, 37.29], [-4.1, -7.2, 35.15], [-2.61, -8.59, 35.28], [-2.74, -8.49, 33.35], [-4.23, -7.11, 33.09], [-4.21, -4.45, 43.35], [-2.85, -3.04, 43.61], [-2.67, -5.87, 41.54], [-4.21, -4.46, 41.41], [-4.21, -4.45, 39.37], [-2.67, -5.86, 39.37], [-2.94, -5.62, 37.45], [-4.43, -4.28, 37.28], [-4.46, -4.23, 35.14], [-2.89, -5.68, 35.29], [-2.78, -5.79, 33.34], [-4.36, -4.32, 33.07], [-4.39, -1.63, 43.35], [-3.03, -0.22, 43.61], [-2.85, -3.05, 41.54], [-4.39, -1.64, 41.41], [-4.39, -1.63, 39.37], [-2.85, -3.04, 39.37], [-2.97, -2.97, 37.42], [-4.52, -1.53, 37.29], [-4.46, -1.59, 35.17], [-2.95, -2.96, 35.29], [-3.1, -2.82, 33.36], [-4.56, -1.46, 33.07], [-6.75, -10.09, 43.35], [-5.39, -8.68, 43.61], [-3.03, -0.23, 41.54], [-6.74, -10.1, 41.41], [-6.74, -10.09, 39.37], [-3.03, -0.22, 39.37], [-5.48, -11.27, 37.46], [-6.96, -9.92, 37.28], [-6.99, -9.87, 35.15], [-3.25, -0.05, 35.3], [-3.1, -0.16, 33.37], [-6.92, -9.96, 33.06], [-6.93, -7.27, 43.35], [-5.57, -5.86, 43.61], [-5.38, -8.69, 41.54], [-6.92, -7.28, 41.41], [-6.92, -7.27, 39.37], [-5.38, -8.68, 39.37], [-5.57, -8.56, 37.43], [-7.06, -7.16, 37.28], [-7.02, -7.23, 35.13], [-5.5, -8.58, 35.28], [-5.65, -8.47, 33.34], [-7.13, -7.11, 33.06], [-7.11, -4.45, 43.35], [-5.75, -3.04, 43.61], [-5.56, -5.87, 41.54], [-7.1, -4.46, 41.41], [-7.1, -4.45, 39.37], [-5.56, -5.86, 39.37], [-5.79, -5.68, 37.44], [-7.28, -4.3, 37.28], [-7.29, -4.31, 35.14], [-5.72, -5.74, 35.26], [-5.81, -5.65, 33.33], [-7.27, -4.3, 33.04], [-7.29, -1.63, 43.35], [-5.93, -0.22, 43.61], [-5.74, -3.05, 41.54], [-7.28, -1.64, 41.41], [-7.28, -1.63, 39.37], [-5.75, -3.04, 39.37], [-6.0, -2.8, 37.45], [-7.49, -1.47, 37.29], [-7.5, -1.42, 35.15], [-5.96, -2.86, 35.29], [-5.83, -2.94, 33.34], [-7.46, -1.48, 33.12], [-9.64, -10.09, 43.35], [-8.28, -8.68, 43.61], [-5.92, -0.23, 41.54], [-9.64, -10.1, 41.41], [-9.64, -10.09, 39.37], [-5.93, -0.22, 39.37], [-6.06, -0.13, 37.42], [-9.78, -9.97, 37.3], [-9.71, -10.05, 35.17], [-6.02, -0.13, 35.29], [-8.37, -11.28, 33.36], [-9.84, -9.93, 33.09], [-9.82, -7.27, 43.35], [-8.46, -5.86, 43.61], [-8.28, -8.69, 41.54], [-9.82, -7.28, 41.41], [-9.82, -7.27, 39.37], [-8.28, -8.68, 39.37], [-8.56, -8.44, 37.45], [-10.04, -7.1, 37.28], [-1.39, -7.05, 35.14], [-8.5, -8.51, 35.3], [-8.4, -8.62, 33.37], [-9.99, -7.14, 33.07], [-1.32, -4.45, 43.35], [-8.65, -3.04, 43.61], [-8.46, -5.87, 41.54], [-1.31, -4.46, 41.41], [-1.31, -4.45, 39.37], [-8.46, -5.86, 39.37], [-8.6, -5.78, 37.42], [-1.44, -4.35, 37.28], [-1.38, -4.42, 35.14], [-8.57, -5.78, 35.29], [-8.7, -5.67, 33.34], [-1.49, -4.3, 33.07], [-1.5, -1.63, 43.35], [-0.14, -0.22, 43.61], [-8.64, -3.05, 41.54], [-1.49, -1.64, 41.41], [-1.49, -1.63, 39.37], [-8.64, -3.04, 39.37], [-8.9, -2.83, 37.45], [-1.69, -1.47, 37.29], [-1.74, -1.42, 35.15], [-8.83, -2.89, 35.28], [-8.72, -2.97, 33.35], [-1.65, -1.51, 33.06]], "relaxed_positions_A": [[-8.72, -7.54, 6.79], [-2.18, -8.78, 8.86], [-8.69, -5.02, 8.83], [-6.5, -6.26, 10.48], [-2.19, -6.28, 10.5], [-8.69, -7.52, 12.15], [-4.34, -7.52, 12.15], [-8.69, -5.02, 14.5], [-2.17, -8.78, 14.5], [-2.17, -6.27, 16.85], [-6.52, -6.27, 16.85], [-4.34, -7.52, 18.46], [-8.69, -7.52, 18.46], [-8.69, -5.02, 20.07], [-2.17, -8.78, 20.07], [-6.52, -6.27, 22.42], [-2.17, -6.27, 22.42], [-8.7, -7.53, 24.76], [-4.33, -7.52, 24.76], [-2.2, -8.79, 26.4], [-8.67, -5.0, 26.37], [-6.52, -6.27, 27.97], [-2.17, -6.27, 27.98], [-8.69, -7.53, 30.04], [-4.37, -0.02, 6.79], [-6.52, -1.26, 8.86], [-6.52, -8.78, 8.83], [-4.33, -10.02, 10.48], [-8.71, -10.04, 10.5], [-4.34, 0.0, 12.15], [-8.69, 0.0, 12.15], [-6.52, -8.78, 14.5], [-6.52, -1.25, 14.5], [-8.69, -10.03, 16.85], [-4.34, -10.03, 16.85], [-8.69, 0.0, 18.46], [-4.34, 0.0, 18.46], [-6.52, -8.78, 20.07], [-6.52, -1.25, 20.07], [-4.34, -10.03, 22.42], [-8.69, -10.03, 22.42], [-4.35, -0.0, 24.76], [-10.85, -11.28, 24.76], [-6.54, -1.26, 26.4], [-6.5, -8.77, 26.37], [-4.35, -10.03, 27.97], [-8.69, -10.03, 27.97], [-6.53, -11.27, 30.07], [-2.2, -3.78, 6.79], [-4.35, -5.02, 8.86], [-2.18, -1.25, 8.83], [-8.67, -2.5, 10.48], [-4.36, -2.52, 10.5], [-2.17, -3.76, 12.15], [-6.52, -3.76, 12.15], [-2.17, -1.25, 14.5], [-4.34, -5.02, 14.5], [-4.34, -2.51, 16.85], [-8.69, -2.51, 16.85], [-6.52, -3.76, 18.46], [-2.17, -3.76, 18.46], [-2.17, -1.25, 20.07], [-4.34, -5.02, 20.07], [-8.69, -2.51, 22.42], [-4.34, -2.51, 22.42], [-2.18, -3.77, 24.76], [-6.51, -3.76, 24.76], [-4.37, -5.02, 26.4], [-2.16, -1.24, 26.37], [-8.69, -2.51, 27.97], [-4.35, -2.5, 27.98], [-2.16, -3.75, 30.04], [-3.89, -10.05, 43.35], [-2.54, -8.64, 43.62], [-0.18, -0.18, 41.55], [-3.89, -10.06, 41.42], [-3.89, -10.05, 39.37], [-0.18, -0.18, 39.37], [-0.41, 0.04, 37.46], [-4.05, -9.94, 37.27], [-3.92, -10.06, 35.13], [-0.27, -0.1, 35.31], [-0.34, -0.05, 33.34], [-4.05, -9.96, 33.06], [-4.07, -7.23, 43.35], [-2.72, -5.82, 43.62], [-2.53, -8.65, 41.55], [-4.07, -7.24, 41.42], [-4.07, -7.23, 39.37], [-2.53, -8.64, 39.37], [-2.66, -8.54, 37.39], [-4.18, -7.11, 37.31], [-4.11, -7.19, 35.17], [-2.59, -8.58, 35.25], [-2.67, -8.61, 33.33], [-4.2, -7.15, 33.11], [-4.26, -4.41, 43.35], [-2.9, -2.99, 43.62], [-2.71, -5.83, 41.55], [-4.25, -4.41, 41.42], [-4.25, -4.41, 39.37], [-2.71, -5.82, 39.37], [-2.94, -5.57, 37.46], [-4.45, -4.26, 37.27], [-4.46, -4.2, 35.15], [-2.91, -5.68, 35.29], [-2.78, -5.78, 33.34], [-4.32, -4.35, 33.03], [-4.44, -1.58, 43.35], [-3.08, -0.17, 43.62], [-2.89, -3.01, 41.55], [-4.43, -1.59, 41.42], [-4.43, -1.59, 39.37], [-2.89, -3.0, 39.37], [-2.92, -3.04, 37.39], [-4.49, -1.54, 37.3], [-4.45, -1.64, 35.19], [-2.91, -2.98, 35.28], [-3.02, -2.89, 33.37], [-4.52, -1.49, 33.08], [-6.79, -10.05, 43.35], [-5.43, -8.64, 43.62], [-3.07, -0.18, 41.55], [-6.78, -10.06, 41.42], [-6.79, -10.05, 39.37], [-3.07, -0.18, 39.37], [-5.49, -11.27, 37.44], [-6.96, -9.93, 37.28], [-6.93, -9.84, 35.16], [-3.23, -0.08, 35.29], [-3.07, -0.19, 33.36], [-6.94, -9.97, 33.06], [-6.97, -7.23, 43.35], [-5.61, -5.82, 43.62], [-5.43, -8.65, 41.55], [-6.96, -7.24, 41.42], [-6.97, -7.23, 39.37], [-5.43, -8.64, 39.37], [-5.54, -8.57, 37.43], [-7.03, -7.18, 37.27], [-6.96, -7.29, 35.12], [-5.43, -8.61, 35.28], [-5.68, -8.48, 33.33], [-7.11, -7.12, 33.01], [-7.15, -4.41, 43.35], [-5.79, -2.99, 43.62], [-5.61, -5.83, 41.55], [-7.15, -4.41, 41.42], [-7.15, -4.41, 39.37], [-5.61, -5.82, 39.37], [-5.8, -5.66, 37.43], [-7.27, -4.3, 37.28], [-7.26, -4.29, 35.13], [-5.72, -5.74, 35.23], [-5.79, -5.64, 33.31], [-7.25, -4.29, 33.0], [-7.33, -1.58, 43.35], [-5.97, -0.17, 43.62], [-5.79, -3.01, 41.55], [-7.33, -1.59, 41.42], [-7.33, -1.59, 39.37], [-5.79, -3.0, 39.37], [-6.03, -2.76, 37.45], [-7.53, -1.44, 37.29], [-7.49, -1.44, 35.16], [-5.97, -2.85, 35.3], [-5.79, -2.97, 33.34], [-7.42, -1.48, 33.1], [-9.69, -10.05, 43.35], [-8.33, -8.64, 43.62], [-5.97, -0.18, 41.55], [-9.68, -10.06, 41.42], [-9.68, -10.05, 39.37], [-5.97, -0.18, 39.37], [-6.03, -0.18, 37.39], [-9.77, -9.97, 37.29], [-9.7, -10.04, 35.16], [-6.01, -0.11, 35.27], [-8.4, -11.25, 33.36], [-9.84, -9.93, 32.99], [-9.87, -7.23, 43.35], [-8.51, -5.82, 43.62], [-8.32, -8.65, 41.55], [-9.86, -7.24, 41.42], [-9.86, -7.23, 39.37], [-8.32, -8.64, 39.37], [-8.57, -8.42, 37.44], [-10.05, -7.08, 37.27], [-1.35, -7.01, 35.15], [-8.5, -8.5, 35.28], [-8.51, -8.52, 33.36], [-10.0, -7.13, 33.03], [-1.36, -4.41, 43.35], [-8.69, -2.99, 43.62], [-8.5, -5.83, 41.55], [-1.35, -4.41, 41.42], [-1.36, -4.41, 39.37], [-8.5, -5.82, 39.37], [-8.54, -5.84, 37.4], [-1.39, -4.37, 37.28], [-1.4, -4.48, 35.14], [-8.51, -5.79, 35.27], [-8.6, -5.72, 33.34], [-1.44, -4.32, 33.04], [-1.54, -1.58, 43.35], [-0.18, -0.17, 43.62], [-8.68, -3.01, 41.55], [-1.53, -1.59, 41.42], [-1.54, -1.59, 39.37], [-8.69, -3.0, 39.37], [-8.89, -2.84, 37.44], [-1.67, -1.48, 37.29], [-1.7, -1.44, 35.17], [-8.82, -2.93, 35.24], [-8.71, -2.94, 33.32], [-1.6, -1.54, 33.03]], "largest_force_eV_per_A": 0.063}, "notes_on_the_results": {"warnings": ["RbNdSe₂'s bare levels, and so the dipole, are those of its partly filled plane, and may be far from a real surface's. So may the line-up, where the crystals hardly bond.", "The Fermi level has reached r²SCAN's own valence band, whose carriers hold it back, so the barriers are less sure. The edges are read just behind the relaxed atoms."]}, "run_times": ["structure search with the learned potential PET-MAD and D3 (216 atoms): 460 s on 16 vCPUs (AMD EPYC).", "r²SCAN+rVV10 potentials and edges of a bulk crystal in our DFT code (4 atoms): 5 s on 16 vCPUs (AMD EPYC).", "HSE06 band edges of a bulk crystal in our DFT code (4 atoms): 32 s on 16 vCPUs (AMD EPYC).", "r²SCAN+rVV10 relaxation of a slab in our DFT code, 3 runs (72 to 216 atoms): 151 to 2,135 s each on 16 vCPUs (AMD EPYC).", "r²SCAN+rVV10 single point of a slab in our DFT code (216 atoms): 728 s on 60 vCPUs (Intel Xeon).", "r²SCAN+rVV10 single point of a slab in our DFT code, 2 runs (72 to 144 atoms): 171 to 195 s each on 16 vCPUs (AMD EPYC)."]}